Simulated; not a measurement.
{"series": "Pairs of P on a site of Si with a defect between the sites in 4H-SiC, at the charge -1", "what_changes": "the partner", "about": "These values are gathered from the members' own records, and the series may have further members that aren't given here. A pair of members is compared in the methods that have both. The methods disagree on it if two put it in opposite orders, each by more than any stated margin, and it's otherwise too close to tell if one is within that margin. Signs are counted likewise. A percentage is null where the mean size is within the margin. Agreement between methods doesn't show that they're right.", "quantities": [{"quantity": "the relaxation volume with the Fermi level tied to the valence band's edge, in Å³", "methods_and_checks": ["Plane-wave PAW DFT, from supercells' stresses, with each method on its own lattice. Against measurements, and as a share of their mean size, HSE06 missed the volumes of 12 dopants in Si, Ge, GaAs and diamond by 20% on average, the pressure shifts of 16 levels in Si, Ge, GaAs and InP by 19%, and the traceless dipoles of 6 defects in Si and diamond by 26%, with every clear sign right. Most of those levels' shifts are largely the band's own. No other host was checked, and so no oxide or nitride."], "members": [{"member": "an interstitial C", "HSE06": 10.1, "DD-r²SCAN": 10.2, "r²SCAN": 10.4}, {"member": "an interstitial O", "HSE06": 7.0, "DD-r²SCAN": 7.2, "r²SCAN": 7.4}], "agreement": {"margin": 0.7, "all methods": {"on_each_member's_sign": {"agree": 2, "disagree": 0}, "on_each_pair's_order": {"agree": 1, "disagree": 0}}, "DD-r²SCAN against HSE06": {"on_each_member's_sign": {"agree": 2, "disagree": 0}, "on_each_pair's_order": {"agree": 1, "disagree": 0}, "mean_difference": 0.15, "mean_absolute_difference_as_percent_of_the_mean_size": 1.8, "mean_absolute_difference_in_changes_between_members_as_percent_of_their_mean_size": 3.2}, "r²SCAN against HSE06": {"on_each_member's_sign": {"agree": 2, "disagree": 0}, "on_each_pair's_order": {"agree": 1, "disagree": 0}, "mean_difference": 0.35, "mean_absolute_difference_as_percent_of_the_mean_size": 4.1, "mean_absolute_difference_in_changes_between_members_as_percent_of_their_mean_size": 3.2}}}]}